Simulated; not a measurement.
{"material": "Pmc2₁ InGaN₂(010) [wurtzite (10-10)] on 4H SiC(11-20)", "family": "junctions of semiconductors and insulators", "design": {"substrate": "SiC 4H", "film": "InGaN2", "fit": 1}, "method": "One abrupt interface between two stoichiometric slabs in vacuum, at 0 K, with the film strained to the substrate. Indices are on the axes of each space group's standard setting. Each crystal was relaxed beforehand in r²SCAN+rVV10 in VASP. The learned potential PET-MAD ranked its faces and endings, and with D3 chose the arrangement, and but for magnetic metals and some other magnets set the film's thinning and inner displacements and each slab's far face, which DFT holds as they are. r²SCAN+rVV10 in our DFT code (PAW, 480 eV, dipole correction) relaxed up to 6 Å on each side of the interface, and the same atoms of each slab alone, for up to three pairs of endings. The values are those of the pair with the highest work of separation less the cost of its two cuts, which is the potential's less what the bare slabs gain in DFT. Band edges are those of the unstrained bulk crystals in HSE06, plus any spin–orbit shift from r²SCAN in VASP, lined up by the atoms' potentials in each slab's middle, and followed to the interface along any field there.", "check_against_measurements": {"summary": "The valence offsets were compared with published measurements on 103 pairs, whatever face was measured, and the conduction offsets on 40, many of them derived from measured gaps. They were 0.91 and 0.93 eV off (root mean square). Half of the valence offsets were within 0.38 eV, but 19 missed by over 1 eV, and the worst by 3.9 eV. Sorted afterwards, those with a face that is said to be made neutral by a partly filled plane, or with a warning of a field, did no better than predicting no change, and those with a gap of over 6 eV were about 1.2 eV off. The work and the dipole are unchecked. About a fifth of the library was added after this comparison: most of its magnets, ordered alloys and semimetals, every crystal of over 24 atoms, and those with Pr, Nd or a noble gas.", "properties": {"valence offset": {"bar": "missed, with a mean error in a change of 0.92 eV, against a bar of 0.35 and 1.76 for predicting no change", "least_change_taken_as_resolved": "0.95 eV"}, "conduction offset": {"bar": "missed, with a mean error in a change of 0.70 eV, against a bar of 0.35 and 1.42 for predicting no change", "least_change_taken_as_resolved": "0.95 eV"}}}, "warnings": ["Under this face, InGaN₂'s ordered cell has planes with unlike shares of In and Ga, where a random alloy's are alike. So its bare levels and the values belong to this ordering and ending, and needn't be the alloy's.", "InGaN₂ is a small ordered cell, which stands for a crystal whose mixed atoms are usually disordered. Its gap and band edges may differ from a random one's by a few tenths of an eV.", "Nothing tests how far the two crystals would react in time, or whether this interface could be grown. Other faces, endings or oxygen contents can give very different values."], "substrate": {"formula": "SiC", "space_group": "P6_3mc (4H)", "lattice_lengths_A": [3.074, 3.074, 10.063], "face": "(11-20)", "cells_in_the_ending": 1, "outer_planes_before_relaxing": "Si₄C₄, Si₄C₄ at 1.5 Å", "on_the_relaxed_bare_face": "each element's outermost atom lies at a depth of 0.0 Å for C and 0.2 Å for Si", "hse06_gap_eV": 3.14, "r2scan_rvv10_gap_without_spin_orbit_coupling_eV": 2.57, "spin_orbit_coupling_included": false, "bare_ionisation_energy_eV": 6.57, "bare_electron_affinity_eV": 3.43}, "film": {"formula": "InGaN2", "space_group": "Pmc2_1", "lattice_lengths_A": [3.341, 5.848, 5.45], "face": "(010)", "cells_in_the_ending": 1, "outer_planes_before_relaxing": "InN, GaN at 1.0 Å, GaN at 2.8 Å", "on_the_relaxed_bare_face": "each element's outermost atom lies at a depth of 0.0 Å for N, 0.1 Å for In and 0.8 Å for Ga", "note": "The lattice lengths are the unstrained crystal's, and the bare levels the strained film's.", "hse06_gap_eV": 1.59, "r2scan_rvv10_gap_without_spin_orbit_coupling_eV": 0.82, "spin_orbit_coupling_included": true, "bare_ionisation_energy_eV": 5.75, "bare_electron_affinity_eV": 4.15}, "fit": "3 cells of InGaN₂(010) on 1 of SiC(11-20), with [001] along [1-100], in 53.6 Å² and 192 atoms; the film is strained by +0.4% and −2.3% in the plane and +0.7% along its normal", "values": {"valence_offset_eV": -0.01, "conduction_offset_eV": -1.56, "work_of_separation_J_per_m2": 2.75, "shortest_distance_across_A": 1.58, "interface_dipole_eV": -0.84, "alignment": "between types I and II, as the two valence edges are nearly level"}, "standard_errors": {}, "definitions": {"valence_offset_eV": "The film's valence edge less the substrate's.", "conduction_offset_eV": "The film's conduction edge less the substrate's.", "work_of_separation_J_per_m2": "The energy to part the interface into two relaxed slabs, with the film still strained.", "shortest_distance_across_A": "The shortest distance between an atom of the substrate and one of the film.", "interface_dipole_eV": "How far joining raises the film's levels against the substrate's, from where a common vacuum level puts them."}, "search": ["the learned potential PET-MAD, with D3's dispersion, relaxed 32 placings of 2 pairs of endings, and has a work of separation of 2.74 J/m² for this one", "SiC ends, before relaxing and in one cell of its face, in Si₄C₄, Si₄C₄ at 1.5 Å", "InGaN₂ ends, before relaxing and in one cell of its face, in InN, GaN at 1.0 Å, GaN at 2.8 Å", "InGaN₂'s indices are on its ordered cell's axes, and its (010) is the (10-10) face of its parent wurtzite"], "other_endings": ["in the same DFT with InGaN₂ ending in GaN, InN at 1.0 Å, which ranks 0.09 J/m² behind: valence offset −0.21 eV, conduction offset −1.76 eV, dipole −0.19 eV and work of separation 2.77 J/m², with a bare ionisation energy of 6.59 eV for InGaN₂ and N–C nearest across (its joined cell's furthest atom, of In, moved 0.48 Å)"], "bonding": "shortest distance across 1.58 Å (N–C, the film's atom first); contacts within 1.17 times their covalent radii and 0.7 Å of both atoms' shortest: N–C 1.9 per nm² at 1.58 Å, N–Si 3.7 per nm² at 1.76–1.78 Å, In–C 3.7 per nm² at 2.21–2.24 Å, In–Si 3.7 per nm² at 2.44–2.87 Å", "structure": {"cell_A": [[5.324, 0.0, 0.0], [0.0, 10.063, 0.0], [0.0, 0.0, 53.76]], "symbols": "Si Si Si Si C C C C Si Si Si Si C C C C Si Si Si Si C C C C Si Si Si Si C C C C Si Si Si Si C C C C Si Si Si Si C C C C Si Si Si Si C C C C Si Si Si Si C C C C Si Si Si Si C C C C Si Si Si Si C C C C Si Si Si Si C C C C Si Si Si Si C C C C In N Ga N N Ga N In In N Ga N N Ga N In In N Ga N N Ga N In In N Ga N N Ga N In In N Ga N N Ga N In In N Ga N N Ga N In In N Ga N N Ga N In In N Ga N N Ga N In In N Ga N N Ga N In In N Ga N N Ga N In In N Ga N N Ga N In In N Ga N N Ga N In", "substrate_atoms": 96, "positions_from_the_learned_potential_A": [[2.85, 0.12, 7.03], [2.47, 5.15, 7.04], [1.08, 2.62, 7.06], [4.24, 7.65, 7.06], [2.64, 1.85, 6.79], [2.68, 6.88, 6.8], [0.9, 4.35, 6.87], [4.42, 9.38, 6.88], [0.02, 10.05, 8.31], [5.3, 5.02, 8.31], [3.54, 2.51, 8.28], [1.78, 7.54, 8.28], [5.3, 1.87, 8.33], [0.02, 6.9, 8.33], [3.55, 4.39, 8.33], [1.77, 9.42, 8.33], [2.67, 10.06, 9.9], [2.65, 5.03, 9.89], [0.88, 2.52, 9.9], [4.44, 7.55, 9.9], [2.66, 1.89, 9.87], [2.66, 6.92, 9.87], [0.87, 4.41, 9.88], [4.45, 9.44, 9.88], [0.0, 10.06, 11.42], [5.32, 5.03, 11.42], [3.55, 2.51, 11.41], [1.78, 7.54, 11.41], [5.32, 1.88, 11.42], [0.0, 6.91, 11.42], [3.55, 4.41, 11.42], [1.78, 9.44, 11.42], [2.66, 10.06, 12.95], [2.66, 5.03, 12.95], [0.89, 2.52, 12.95], [4.44, 7.55, 12.95], [2.66, 1.88, 12.95], [2.66, 6.92, 12.95], [0.89, 4.41, 12.95], [4.44, 9.44, 12.95], [0.0, 10.06, 14.49], [0.0, 5.03, 14.49], [3.55, 2.52, 14.49], [1.77, 7.55, 14.49], [0.0, 1.88, 14.49], [0.0, 6.92, 14.49], [3.55, 4.41, 14.49], [1.77, 9.44, 14.49], [2.66, 10.06, 16.03], [2.66, 5.03, 16.03], [0.89, 2.52, 16.03], [4.44, 7.55, 16.03], [2.66, 1.88, 16.03], [2.66, 6.92, 16.03], [0.89, 4.41, 16.03], [4.44, 9.44, 16.03], [0.0, 10.06, 17.56], [0.0, 5.03, 17.56], [3.55, 2.52, 17.56], [1.77, 7.55, 17.56], [0.0, 1.88, 17.56], [0.0, 6.92, 17.56], [3.55, 4.41, 17.56], [1.77, 9.44, 17.56], [2.67, 0.0, 19.09], [2.66, 5.02, 19.09], [0.88, 2.51, 19.13], [4.44, 7.55, 19.08], [2.66, 1.88, 19.1], [2.67, 6.91, 19.07], [0.88, 4.4, 19.12], [4.44, 9.45, 19.11], [0.01, 0.01, 20.66], [5.31, 5.01, 20.68], [3.54, 2.52, 20.63], [1.76, 7.55, 20.55], [5.32, 1.89, 20.72], [5.31, 6.91, 20.61], [3.54, 4.4, 20.62], [1.79, 9.44, 20.62], [2.71, 0.02, 22.14], [2.64, 5.0, 22.16], [0.87, 2.51, 22.32], [4.4, 7.57, 22.13], [2.64, 1.88, 22.14], [2.66, 6.88, 22.08], [0.87, 4.4, 22.28], [4.46, 9.45, 22.2], [0.05, 9.93, 23.81], [5.23, 5.17, 23.76], [3.55, 2.56, 23.61], [1.52, 7.63, 23.25], [5.24, 1.78, 23.95], [5.27, 6.96, 23.61], [3.56, 4.44, 23.63], [1.8, 9.37, 23.57], [4.82, 8.82, 46.77], [2.79, 8.82, 46.97], [2.32, 0.44, 46.11], [0.4, 0.44, 45.9], [3.05, 0.44, 44.25], [4.97, 0.44, 44.08], [0.18, 8.83, 43.22], [2.34, 8.82, 43.17], [4.99, 8.83, 41.13], [2.83, 8.83, 41.06], [2.31, 0.44, 40.14], [0.39, 0.44, 40.04], [3.05, 0.44, 38.36], [4.97, 0.44, 38.26], [0.17, 8.83, 37.34], [2.33, 8.82, 37.27], [4.99, 8.83, 35.24], [2.83, 8.83, 35.17], [2.31, 0.44, 34.25], [0.39, 0.44, 34.15], [3.05, 0.44, 32.46], [4.97, 0.44, 32.36], [0.17, 8.83, 31.45], [2.33, 8.82, 31.38], [4.99, 8.76, 29.31], [2.83, 8.76, 29.28], [2.28, 0.43, 28.52], [0.37, 0.45, 28.34], [3.02, 0.49, 26.81], [4.94, 0.56, 26.61], [4.99, 9.17, 25.35], [2.77, 8.94, 25.5], [4.82, 2.11, 46.77], [2.79, 2.12, 46.97], [2.32, 3.79, 46.11], [0.4, 3.79, 45.9], [3.05, 3.79, 44.25], [4.97, 3.79, 44.08], [0.18, 2.12, 43.22], [2.34, 2.12, 43.17], [4.99, 2.12, 41.13], [2.83, 2.12, 41.06], [2.31, 3.79, 40.14], [0.39, 3.79, 40.04], [3.05, 3.79, 38.36], [4.97, 3.79, 38.26], [0.17, 2.12, 37.34], [2.33, 2.12, 37.27], [4.99, 2.12, 35.24], [2.83, 2.12, 35.17], [2.31, 3.79, 34.25], [0.39, 3.79, 34.15], [3.05, 3.79, 32.46], [4.97, 3.79, 32.36], [0.17, 2.12, 31.45], [2.33, 2.12, 31.38], [4.98, 2.14, 29.4], [2.84, 2.12, 29.34], [2.35, 3.81, 28.47], [0.43, 3.77, 28.29], [3.15, 3.76, 26.77], [5.04, 3.72, 26.52], [0.2, 2.09, 25.46], [2.34, 2.1, 25.67], [4.82, 5.47, 46.77], [2.79, 5.47, 46.97], [2.32, 7.15, 46.11], [0.4, 7.15, 45.9], [3.05, 7.15, 44.25], [4.97, 7.15, 44.08], [0.18, 5.47, 43.22], [2.34, 5.47, 43.17], [4.99, 5.47, 41.13], [2.83, 5.47, 41.06], [2.31, 7.15, 40.14], [0.39, 7.15, 40.04], [3.05, 7.15, 38.36], [4.97, 7.15, 38.26], [0.17, 5.47, 37.34], [2.33, 5.47, 37.27], [4.99, 5.47, 35.24], [2.83, 5.47, 35.17], [2.31, 7.15, 34.25], [0.39, 7.15, 34.15], [3.05, 7.15, 32.46], [4.97, 7.15, 32.36], [0.17, 5.47, 31.45], [2.33, 5.47, 31.38], [5.02, 5.52, 29.28], [2.85, 5.52, 29.29], [2.33, 7.13, 28.26], [0.41, 7.17, 28.0], [3.12, 7.08, 26.45], [5.07, 7.14, 26.11], [0.39, 5.18, 25.46], [2.55, 5.29, 25.45]], "relaxed_positions_A": [[2.85, 0.12, 7.03], [2.47, 5.15, 7.04], [1.08, 2.62, 7.06], [4.24, 7.65, 7.06], [2.64, 1.85, 6.79], [2.68, 6.88, 6.8], [0.9, 4.35, 6.87], [4.42, 9.38, 6.88], [0.02, 10.05, 8.31], [5.3, 5.02, 8.31], [3.54, 2.51, 8.28], [1.78, 7.54, 8.28], [5.3, 1.87, 8.33], [0.02, 6.9, 8.33], [3.55, 4.39, 8.33], [1.77, 9.42, 8.33], [2.67, 10.06, 9.9], [2.65, 5.03, 9.89], [0.88, 2.52, 9.9], [4.44, 7.55, 9.9], [2.66, 1.89, 9.87], [2.66, 6.92, 9.87], [0.87, 4.41, 9.88], [4.45, 9.44, 9.88], [0.0, 10.06, 11.42], [5.32, 5.03, 11.42], [3.55, 2.51, 11.41], [1.78, 7.54, 11.41], [5.32, 1.88, 11.42], [0.0, 6.91, 11.42], [3.55, 4.41, 11.42], [1.78, 9.44, 11.42], [2.66, 10.06, 12.95], [2.66, 5.03, 12.95], [0.89, 2.52, 12.95], [4.44, 7.55, 12.95], [2.66, 1.88, 12.95], [2.66, 6.92, 12.95], [0.89, 4.41, 12.95], [4.44, 9.44, 12.95], [0.0, 10.06, 14.49], [0.0, 5.03, 14.49], [3.55, 2.52, 14.49], [1.77, 7.55, 14.49], [0.0, 1.88, 14.49], [0.0, 6.92, 14.49], [3.55, 4.41, 14.49], [1.77, 9.44, 14.49], [2.66, 10.06, 16.03], [2.66, 5.03, 16.03], [0.89, 2.52, 16.03], [4.44, 7.55, 16.03], [2.66, 1.88, 16.03], [2.66, 6.92, 16.03], [0.89, 4.41, 16.03], [4.44, 9.44, 16.03], [0.0, 10.06, 17.56], [0.0, 5.03, 17.56], [3.55, 2.52, 17.56], [1.77, 7.55, 17.56], [0.0, 1.88, 17.56], [0.0, 6.92, 17.56], [3.55, 4.41, 17.56], [1.77, 9.44, 17.56], [2.67, 0.0, 19.09], [2.66, 5.02, 19.1], [0.89, 2.51, 19.14], [4.44, 7.55, 19.09], [2.66, 1.88, 19.09], [2.67, 6.91, 19.08], [0.88, 4.4, 19.13], [4.45, 9.44, 19.11], [0.02, 0.01, 20.67], [5.31, 5.01, 20.68], [3.54, 2.51, 20.63], [1.76, 7.55, 20.56], [5.32, 1.89, 20.71], [5.31, 6.91, 20.62], [3.54, 4.4, 20.63], [1.79, 9.44, 20.62], [2.71, 0.02, 22.15], [2.64, 5.0, 22.17], [0.88, 2.5, 22.33], [4.41, 7.58, 22.15], [2.65, 1.88, 22.14], [2.67, 6.88, 22.1], [0.87, 4.39, 22.29], [4.46, 9.45, 22.21], [0.05, 9.93, 23.83], [5.22, 5.16, 23.77], [3.53, 2.55, 23.64], [1.54, 7.62, 23.29], [5.24, 1.78, 23.96], [5.28, 6.96, 23.63], [3.55, 4.44, 23.65], [1.79, 9.37, 23.57], [4.81, 8.83, 46.79], [2.78, 8.83, 46.99], [2.31, 0.44, 46.13], [0.39, 0.44, 45.93], [3.04, 0.44, 44.28], [4.96, 0.44, 44.11], [0.17, 8.83, 43.25], [2.33, 8.83, 43.2], [4.98, 8.83, 41.16], [2.82, 8.83, 41.09], [2.3, 0.44, 40.17], [0.38, 0.44, 40.07], [3.04, 0.44, 38.38], [4.96, 0.44, 38.28], [0.16, 8.83, 37.36], [2.32, 8.83, 37.3], [4.98, 8.83, 35.26], [2.82, 8.83, 35.2], [2.3, 0.44, 34.28], [0.38, 0.44, 34.18], [3.04, 0.44, 32.49], [4.96, 0.44, 32.39], [0.16, 8.83, 31.47], [2.32, 8.83, 31.41], [4.98, 8.76, 29.32], [2.82, 8.77, 29.31], [2.27, 0.43, 28.54], [0.36, 0.46, 28.36], [3.01, 0.5, 26.83], [4.93, 0.57, 26.62], [5.0, 9.18, 25.38], [2.77, 8.96, 25.51], [4.81, 2.12, 46.79], [2.78, 2.12, 46.99], [2.31, 3.8, 46.13], [0.39, 3.8, 45.93], [3.04, 3.8, 44.28], [4.96, 3.8, 44.11], [0.17, 2.12, 43.25], [2.33, 2.12, 43.2], [4.98, 2.12, 41.16], [2.82, 2.12, 41.09], [2.3, 3.8, 40.17], [0.38, 3.8, 40.07], [3.04, 3.8, 38.38], [4.96, 3.8, 38.28], [0.16, 2.12, 37.36], [2.32, 2.12, 37.3], [4.98, 2.12, 35.26], [2.82, 2.12, 35.2], [2.3, 3.8, 34.28], [0.38, 3.8, 34.18], [3.04, 3.8, 32.49], [4.96, 3.8, 32.39], [0.16, 2.12, 31.47], [2.32, 2.12, 31.41], [4.96, 2.15, 29.42], [2.83, 2.13, 29.37], [2.34, 3.82, 28.48], [0.42, 3.78, 28.31], [3.14, 3.78, 26.79], [5.02, 3.73, 26.53], [0.19, 2.1, 25.48], [2.32, 2.11, 25.71], [4.81, 5.47, 46.79], [2.78, 5.47, 46.99], [2.31, 7.15, 46.13], [0.39, 7.15, 45.93], [3.04, 7.15, 44.28], [4.96, 7.15, 44.11], [0.17, 5.48, 43.25], [2.33, 5.47, 43.2], [4.98, 5.48, 41.16], [2.82, 5.48, 41.09], [2.3, 7.15, 40.17], [0.38, 7.15, 40.07], [3.04, 7.15, 38.38], [4.96, 7.15, 38.28], [0.16, 5.48, 37.36], [2.32, 5.47, 37.3], [4.98, 5.48, 35.26], [2.82, 5.48, 35.2], [2.3, 7.15, 34.28], [0.38, 7.15, 34.18], [3.04, 7.15, 32.49], [4.96, 7.15, 32.39], [0.16, 5.48, 31.47], [2.32, 5.47, 31.41], [5.01, 5.53, 29.3], [2.84, 5.53, 29.31], [2.33, 7.14, 28.28], [0.4, 7.17, 28.02], [3.11, 7.09, 26.47], [5.05, 7.15, 26.11], [0.38, 5.2, 25.48], [2.53, 5.3, 25.45]], "largest_force_eV_per_A": 0.044}, "run_times": ["structure search with the learned potential PET-MAD and D3 (192 atoms): 558 s on 16 vCPUs (AMD EPYC).", "r²SCAN+rVV10 potentials and edges of a bulk crystal in our DFT code, 2 runs (8 atoms): 4 to 9 s each on 16 vCPUs (AMD EPYC).", "HSE06 band edges of a bulk crystal in our DFT code, 2 runs (8 atoms): 6 to 22 s each on 16 vCPUs (AMD EPYC).", "r²SCAN+rVV10 relaxation of a slab in our DFT code, 5 runs (96 to 192 atoms): 48 to 403 s each on 16 vCPUs (AMD EPYC, Intel Xeon).", "r²SCAN+rVV10 single point of a slab in our DFT code, 5 runs (96 to 192 atoms): 18 to 229 s each on 16 vCPUs (AMD EPYC, Intel Xeon)."]}